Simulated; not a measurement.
{"formula": "RaSr5Te6", "space_group": "C2/m", "property": "orbital make-up of the electronic states", "method": {"name": "r²SCAN+rVV10, with Löwdin's projections of the states", "program": "our DFT code", "known_error": "In our tests on 61 crystals, our DFT code and VASP agreed within 0.05 eV on a centre and 1 point on a share nine times in ten, but another choice of orbitals often changes a share by 10 to 60% of itself, and typically moves a centre by 0.1 eV, or by 0.3 for an early metal's d and 0.7 for a metal's p."}, "notes": ["Our DFT code projects the states on free atoms' orbitals, made orthogonal by Löwdin's method, and our own script averages over energy, so counts and shares are approximate.", "A shell's centre is the mean energy of the middle 80% of its filled states, over all its element's atoms, and its marks are the means around their 10% and 90% points. Its count includes its share of the bonds, so a formally empty shell has one too.", "Energies are from the valence-band top, and states are counted down to −17 eV. A shell may have gaps between its marks, so its centre is a mean and needn't be a level. Weight in a distant band can pull a mark far out, and the centre too.", "The shares of the highest filled and the lowest empty state are means over any states that are degenerate with them. Those within 0.3 eV can differ, since a flatter band nearby can outweigh that state.", "The rest of the states lies in shells that aren't named, such as most elements' outer s, or in no orbital, as between the atoms. Most metals' empty p shells aren't projected on, so their neighbours' counts and shares take in part of that weight.", "The empty d shells of Ra and Sr are projected on for the shares, and not for the counts.", "The d shells of Ra and Sr are wide enough to take in part of the neighbours' states, so their weight in the filled states can be too high.", "These states are calculated without spin–orbit coupling, which would split Te 5p.", "The remaining notes are on the crystal's structure and ground state.", "Nearly all the compounds of Ra from which the hull is built are copies of like elements' compounds, so a missing competing phase is likelier than usual.", "The gap in r²SCAN+rVV10 is typically 20 to 30% too narrow, by our tests.", "With spin–orbit coupling a gap in r²SCAN+rVV10 is usually too narrow, so it needn't be nearer the real one than the gap without."], "values": {"filled_shells": {"Te 5s": {"electrons_per_atom": 1.8, "centre_eV": -9.57, "lower_mark_eV": -10.3, "upper_mark_eV": -9.3}, "Te 5p": {"electrons_per_atom": 5.4, "centre_eV": -1.21, "lower_mark_eV": -2.1, "upper_mark_eV": -0.6}}, "shares_within_0.3_eV_of_the_valence_band_top_percent": {"Te 5p": 92, "Sr 4d": 5, "Ra 6d": 1, "the rest": 2}, "shares_within_0.3_eV_of_the_conduction_band_bottom_percent": {"Sr 4d": 74, "Ra 6d": 21, "Te 5p": 3, "the rest": 3}, "shares_of_the_highest_filled_state_percent": {"Te 5p": 98, "the rest": 2}, "shares_of_the_lowest_empty_state_percent": {"Sr 4d": 76, "Ra 6d": 21, "the rest": 3}}, "structure": {"cell": {"a": 8.288, "b": 14.352, "c": 8.283, "beta": 109.53}, "sites": [["Ra", "2a", 0, 0, 0], ["Sr", "2d", 0, 0.5, 0.5], ["Sr", "4g", 0, 0.3325, 0], ["Sr", "4h", 0, 0.1643, 0.5], ["Te", "4i", 0.2596, 0, 0.7436], ["Te", "8j", 0.2416, 0.3275, 0.7431]], "relaxed_in": "r²SCAN+rVV10", "starting_structure": "a guess, made by putting other elements into another crystal's structure, with its cell estimated from like compounds, by learned potentials and a fit to DFT's volumes"}, "ground_state": {"method": "r²SCAN+rVV10", "program": "our DFT code", "energy_above_hull_meV_per_atom": 16, "magnetic_order": "none"}, "run_times": {"this_property": ["Our DFT code, r²SCAN+rVV10 single point with density of states, 2 runs (12 atoms, 4×4×4 k-mesh, 448-point k-mesh for the density of states): 29 to 83 s each on 16 vCPUs.", "Of these, the runs added for the analysis of the shells (methods run: r²SCAN+rVV10) used 22 vCPU-minutes.", "Of these, the runs added for the analysis of the band edges (methods run: r²SCAN+rVV10) used 7.7 vCPU-minutes.", "A calculation may also rest on runs that weren't added for it."]}}